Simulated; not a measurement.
{"property": "how strain changes a point defect's energies", "host": "wurtzite GaN", "formula": "GaN", "defect": "Be on a site of Ga paired with Ca on a site of Ga", "symbol": "Be_Ga–Ca_Ga", "method": "Plane-wave PAW DFT, in a supercell of 300 sites with one k-point at Γ, Gaussian smearing of 0.01 eV and no symmetry, at 0 K and without vibrations, dispersion or spin–orbit coupling. Each charge starts from its own lowest site, structure and spin, which a search of many sites, rebonded shapes and random moves had found in r²SCAN and HSE06, without strain and with an older build. HSE06 relaxed the atoms to 0.005 eV/Å without strain, and to 0.01 at each strain of the series. DD-r²SCAN and r²SCAN each moved the atoms again, without strain. Each method has its own lattice and elastic constants, and its cutoff's middle is 510 eV in HSE06, 570 eV in DD-r²SCAN and 570 eV in r²SCAN. DD-r²SCAN is a dielectric-dependent global hybrid on r²SCAN, whose 18.4% of exact exchange is the inverse of r²SCAN's optical permittivity. G₀W₀ gives only the slope of the host's gap, on r²SCAN's orbitals and lattice and among 6×6×2 k-points, and warned that its gap or screening isn't converged. Each relaxed cell was searched for lower electronic states, with an open shell's net spin held. A strained one starts from the unstrained structure and magnetic order, so another form may come lower under strain. Dipoles come from the stress less the perfect supercell's, averaged over the defect's own symmetry. Charged formation energies have Kumagai and Oba's correction, with r²SCAN's static permittivity and its slope in the strain. Their dipoles take the band edge's own slope, in place of the program's estimated offset.", "known_error": "Against measurements, and as a share of their mean size, HSE06 missed the volumes of 12 dopants in Si, Ge, GaAs and diamond by 20% on average, the pressure shifts of 16 levels in Si, Ge, GaAs and InP by 19%, and the traceless dipoles of 6 defects in Si and diamond by 26%, with every clear sign right. Most of those levels' shifts are largely the band's own. No other host was checked, and so no oxide or nitride.", "definitions": "Strain and stress are positive in tension. The conventional cell's a lies along x and its b in the plane of x and y, and tensors are listed as xx, yy, zz, yz, xz and xy. The elastic dipole is minus the formation energy's slope in the strain, with the atoms' chemical potentials fixed. The relaxation volume is that energy's slope in the pressure, where 1 Å³ is 6.24 meV/GPa. It's the crystal's change of volume at a fixed number of sites. An atom's listed neighbours are only its nearest, and may leave out bonds that are over about a tenth longer. A charged defect's values depend on where its electrons go, and have the Fermi level tied to the valence band's top unless they name the conduction band. Where a strain splits either edge, dipoles and slopes take its mean, while the series takes the highest valence state and the lowest conduction one. Under biaxial strain the crystal is a film on the named plane with a free face, and under uniaxial stress a bar along the named direction with free sides, both by linear elasticity. Slopes are for the printed orientation under each equivalent plane or direction. The series takes at each sign the one that lowers the energy most, as if the defect could turn. Each charge is oriented and turned by itself, so the difference of two charges' printed slopes needn't be a level's. The values hold only for the printed form and its copies under the host's symmetry. Any form on an unlike site or along an unlike bond (basal instead of along c, or the reverse) wasn't strained, though it can lie close in energy and have slopes of the other sign.", "notes": ["At the charge -2: In the search this pair lay above its separated parts at every Fermi level, so it isn't bound, and would last only while they can't move.", "By the search it can also take the charge +1, at which it wasn't strained."], "host_crystal": {"space_group": "P6_3mc", "a_b_c_Å": {"HSE06": [3.185, 3.185, 5.178], "DD-r²SCAN": [3.171, 3.171, 5.157], "r²SCAN": [3.184, 3.184, 5.184]}, "volume_per_atom_Å3": {"HSE06": 11.37, "DD-r²SCAN": 11.23, "r²SCAN": 11.38}, "bulk_modulus_GPa": {"HSE06": 199, "DD-r²SCAN": 209, "r²SCAN": 196}, "elastic_constants_in_HSE06_GPa": {"C11": 368, "C12": 134, "C13": 96, "C33": 402, "C44": 101, "C66": 117}, "band_gap_eV": {"HSE06": 3.22, "DD-r²SCAN": 3.81, "r²SCAN": 2.37}, "gap_under_pressure_meV_per_GPa": {"HSE06": 38.6, "DD-r²SCAN": 37.6, "r²SCAN": 35.7, "G₀W₀": 46.2}, "dipole_to_add_per_unit_charge_for_the_conduction_band_in_HSE06_eV": [5.9, 5.9, 11.2, 0.0, 0.0, 0.0]}, "states": [{"charge": 0, "net_spin_μB": 0, "structure_in_HSE06": {"point_group_within_0.1_Å": "1", "in_words": "One Ca has 3 N at 2.22 to 2.27 Å, 1 N at 2.42 Å, 1 Be at 2.96 Å and 6 Ga at 3.03 to 3.21 Å, and lies 0.36 Å from a site of Ga, which in the perfect crystal has 4 neighbours at a mean 1.95 Å. One Be has 4 N at 1.72 to 1.75 Å, and lies 0.23 Å from a site of Ga, which in the perfect crystal has 4 neighbours at a mean 1.95 Å. The host's other largest moves are N by 0.87 Å, N by 0.80 Å and Ga by 0.30 Å.", "nearest_atoms_Å": ["Be 1.46 0.15 0.14", "Ca -1.46 -0.15 -0.14", "N 2.22 -1.12 -0.74", "N 1.41 0.01 1.87", "N 1.40 1.73 -0.58", "N 0.66 -1.13 -0.75", "N -1.76 1.99 -0.68", "N -1.76 -0.04 2.10", "N -3.48 -1.03 -0.67", "Ga -0.04 -0.99 -2.68", "Ga -0.05 -2.88 0.01", "Ga -0.17 2.76 0.01", "Ga -0.15 -0.93 2.61", "Ga -1.76 1.85 -2.57", "Ga -3.39 -0.98 -2.57", "Ga 4.82 0.13 0.12"]}, "Bader_charges_and_volumes_in_HSE06": "Ca +1.48 e and 11.8 Å³; Be +1.70 e and 1.7 Å³; the perfect host's Ga +1.69 e and 9.1 Å³; the perfect host's N -1.69 e and 13.7 Å³", "elastic_dipole_eV": {"HSE06": [-0.3, 10.9, 4.9, 2.6, -0.3, -0.3], "DD-r²SCAN": [-0.2, 11.3, 5.2, 2.7, -0.6, -0.6], "r²SCAN": [-0.3, 10.7, 4.8, 2.5, -0.5, -0.6]}, "relaxation_volume_Å3": {"HSE06": 4.2, "DD-r²SCAN": 4.2, "r²SCAN": 4.1}, "slopes_of_the_formation_energy": {"meV_per_%_of_biaxial_strain": {"(0 0 1)": {"HSE06": -82, "DD-r²SCAN": -86, "r²SCAN": -81}}, "meV_per_%_of_strain_under_uniaxial_stress": {"[1 0 0]": {"HSE06": 46, "DD-r²SCAN": 47, "r²SCAN": 46}, "[1 1 0]": {"HSE06": -61, "DD-r²SCAN": -60, "r²SCAN": -57}, "[0 1 0]": {"HSE06": -68, "DD-r²SCAN": -75, "r²SCAN": -71}}}}, {"charge": -1, "net_spin_μB": 1, "structure_in_HSE06": {"point_group_within_0.04_Å": "1", "in_words": "One Ca has 4 N at 2.20 to 2.25 Å and 5 Ga at 3.11 to 3.18 Å, and lies 0.19 Å from a site of Ga, which in the perfect crystal has 4 neighbours at a mean 1.95 Å. One Be has 4 N at 1.79 to 1.81 Å, and lies on a site of Ga, which in the perfect crystal has 4 neighbours at a mean 1.95 Å. The host's other largest moves are N by 0.50 Å. The largest moments, in μB, are 0.68 on N.", "nearest_atoms_Å": ["Ca 0.76 1.37 -0.06", "Be -0.76 -1.37 0.06", "N -2.24 -2.15 -0.57", "N -1.08 0.23 -0.69", "N -0.72 -1.27 1.87", "N 0.78 -2.12 -0.56", "N 2.66 0.46 -0.67", "N 0.87 3.52 -0.66", "N 0.86 1.49 2.17", "Ga -0.78 0.51 -2.63", "Ga 2.51 0.54 -2.56", "Ga -2.41 1.47 0.05", "Ga 2.46 -1.30 0.02", "Ga -0.72 0.53 2.63"]}, "Bader_charges_and_volumes_in_HSE06": "Ca +1.47 e and 11.6 Å³; Be +1.72 e and 1.7 Å³", "elastic_dipole_eV": {"HSE06": [5.0, 3.6, 4.6, 0.6, 0.8, -0.2], "DD-r²SCAN": [5.6, 4.3, 5.0, 0.6, 0.9, -0.1], "r²SCAN": [4.8, 3.0, 4.2, 0.6, 0.9, -0.1]}, "relaxation_volume_Å3": {"HSE06": 3.6, "DD-r²SCAN": 3.8, "r²SCAN": 3.3}, "relaxation_volume_with_the_Fermi_level_at_the_conduction_band_Å3": {"HSE06": -2.6, "DD-r²SCAN": -2.2, "r²SCAN": -2.4}, "slopes_of_the_formation_energy": {"meV_per_%_of_biaxial_strain": {"(0 0 1)": {"HSE06": -65, "DD-r²SCAN": -74, "r²SCAN": -58}}, "meV_per_%_of_strain_under_uniaxial_stress": {"[1 0 0]": {"HSE06": -31, "DD-r²SCAN": -34, "r²SCAN": -31}, "[1 1 0]": {"HSE06": -15, "DD-r²SCAN": -20, "r²SCAN": -12}, "[0 1 0]": {"HSE06": -20, "DD-r²SCAN": -21, "r²SCAN": -15}}}}, {"charge": -2, "net_spin_μB": 0, "structure_in_HSE06": {"point_group_within_0.1_Å": "m", "in_words": "One Ca has 4 N at 2.21 to 2.29 Å and 4 Ga at 3.09 to 3.15 Å, and lies 0.17 Å from a site of Ga, which in the perfect crystal has 4 neighbours at a mean 1.95 Å. One Be has 3 N at 1.70 to 1.82 Å and 1 N at 1.97 Å, and lies on a site of Ga, which in the perfect crystal has 4 neighbours at a mean 1.95 Å. The host's other largest moves are N by 0.40 Å.", "nearest_atoms_Å": ["Ca 0.00 -0.95 1.20", "Be 0.00 0.95 -1.20", "N 0.00 1.14 0.49", "N 1.52 1.71 -1.85", "N -1.52 1.71 -1.85", "N 0.00 -0.94 -1.77", "N -1.83 -2.07 0.64", "N 1.83 -2.07 0.64", "N 0.00 -1.02 3.49", "Ga -1.56 1.78 1.30", "Ga 1.56 1.78 1.30", "Ga -1.60 -1.93 -1.25", "Ga 1.60 -1.93 -1.25"]}, "Bader_charges_and_volumes_in_HSE06": "Ca +1.46 e and 11.4 Å³; Be +1.72 e and 1.7 Å³", "elastic_dipole_eV": {"HSE06": [5.1, 6.9, 6.3, 0.1, 0.0, 0.0], "DD-r²SCAN": [5.7, 7.5, 6.7, 0.1, 0.0, 0.0], "r²SCAN": [4.4, 6.1, 6.0, 0.0, 0.0, 0.0]}, "relaxation_volume_Å3": {"HSE06": 4.9, "DD-r²SCAN": 5.1, "r²SCAN": 4.5}, "relaxation_volume_with_the_Fermi_level_at_the_conduction_band_Å3": {"HSE06": -7.5, "DD-r²SCAN": -7.0, "r²SCAN": -6.9}, "slopes_of_the_formation_energy": {"meV_per_%_of_biaxial_strain": {"(0 0 1)": {"HSE06": -90, "DD-r²SCAN": -99, "r²SCAN": -76}}, "meV_per_%_of_strain_under_uniaxial_stress": {"[1 0 0]": {"HSE06": -19, "DD-r²SCAN": -21, "r²SCAN": -15}, "[1 1 0], [0 1 0]": {"HSE06": -36, "DD-r²SCAN": -39, "r²SCAN": -31}}}}], "levels": [{"transition": "(0/-1)", "above_the_valence_band_eV": {"HSE06": 0.83, "DD-r²SCAN": 0.79, "r²SCAN": 0.08}, "growth_of_its_distance_from_the_valence_band_meV_per_GPa": {"HSE06": -4, "DD-r²SCAN": -2, "r²SCAN": -5}, "growth_of_its_distance_from_the_conduction_band_meV_per_GPa": {"HSE06": 42, "DD-r²SCAN": 40, "r²SCAN": 41}}, {"transition": "(-1/-2)", "notes": ["These charges' lowest forms are different centres, on unlike sites, along unlike axes or with their parts exchanged. So this level and its shifts hold only if the defect can move from one to the other."], "above_the_valence_band_eV": {"HSE06": 1.44, "DD-r²SCAN": 1.74, "r²SCAN": 0.98}, "growth_of_its_distance_from_the_valence_band_meV_per_GPa": {"HSE06": 8, "DD-r²SCAN": 8, "r²SCAN": 8}, "growth_of_its_distance_from_the_conduction_band_meV_per_GPa": {"HSE06": 30, "DD-r²SCAN": 30, "r²SCAN": 28}}], "agreement_of_the_methods": "Each of the defect's volumes and slopes has 3 methods. Of the 20 that aren't close to zero, they agree on every sign, and their range is a median 11% of the largest size. They agree on the order of the charges' volumes.", "series_in_HSE06": {"hydrostatic_pressure": {"volume_change_%": [-1.5, 0.0, 1.5], "pressure_GPa": [3.09, 0.0, -2.88], "band_gap_eV": [3.341, 3.225, 3.11], "charge_0": {"change_in_formation_energy_meV": [72, 0, -83], "mean_distance_from_Ca_to_its_4_nearest_N_Å": [2.279, 2.291, 2.304], "mean_distance_from_Be_to_its_4_nearest_N_Å": [1.726, 1.736, 1.747]}, "charge_-1": {"change_in_formation_energy_meV": [63, 0, -70], "mean_distance_from_Ca_to_its_4_nearest_N_Å": [2.22, 2.232, 2.244], "mean_distance_from_Be_to_its_4_nearest_N_Å": [1.79, 1.804, 1.818]}, "charge_-2": {"change_in_formation_energy_meV": [88, 0, -95], "mean_distance_from_Ca_to_its_4_nearest_N_Å": [2.221, 2.233, 2.245], "mean_distance_from_Be_to_its_3_nearest_N_Å": [1.769, 1.779, 1.787]}, "(0/-1)_above_the_valence_band_eV": [0.824, 0.833, 0.846], "(-1/-2)_between_different_centres_above_the_valence_band_eV": [1.461, 1.436, 1.41]}, "biaxial_strain_on_(0 0 1)": {"strain_%": [-2.0, -1.0, 0.0, 1.0, 2.0], "stress_GPa": [-9.77, -4.71, 0.0, 4.37, 8.4], "volume_change_per_unit_strain": 1.52, "band_gap_eV": [3.321, 3.282, 3.225, 3.094, 2.944], "rise_of_the_valence_top_beyond_its_mean_slope_meV": [15, 4, 0, 62, 137], "charge_0": {"change_in_formation_energy_meV": [92, 64, 0, -98, -225], "mean_distance_from_Ca_to_its_4_nearest_N_Å": [2.262, 2.276, 2.291, 2.307, 2.324], "mean_distance_from_Be_to_its_4_nearest_N_Å": [1.72, 1.728, 1.736, 1.745, 1.754]}, "charge_-1": {"change_in_formation_energy_meV": [72, 51, 0, -136, -303], "mean_distance_from_Ca_to_its_4_nearest_N_Å": [2.205, 2.218, 2.232, 2.246, 2.262], "mean_distance_from_Be_to_its_4_nearest_N_Å": [1.779, 1.792, 1.804, 1.817, 1.831]}, "charge_-2": {"change_in_formation_energy_meV": [101, 70, 0, -226, -505], "mean_distance_from_Ca_to_its_4_nearest_N_Å": [2.205, 2.219, 2.233, 2.249, 2.268], "mean_distance_from_Be_to_its_3_nearest_N_Å": [1.764, 1.772, 1.779, 1.781, 1.77]}, "(0/-1)_above_the_valence_band_eV": [0.813, 0.819, 0.833, 0.794, 0.754], "(-1/-2)_between_different_centres_above_the_valence_band_eV": [1.465, 1.455, 1.436, 1.346, 1.234]}, "uniaxial_stress_along_[1 0 0]_unless_another_is_named": {"strain_%": [-1.0, 0.0, 1.0], "stress_GPa": [-3.15, 0.0, 3.02], "volume_change_per_unit_strain": 0.52, "band_gap_eV": [3.206, 3.225, 3.166], "rise_of_the_valence_top_beyond_its_mean_slope_meV": [39, 0, 36], "charge_0": {"direction": ["[1 0 0]", null, "[0 1 0]"], "change_in_formation_energy_meV": [-54, 0, -72], "mean_distance_from_Ca_to_its_4_nearest_N_Å": [2.285, 2.291, 2.299], "mean_distance_from_Be_to_its_4_nearest_N_Å": [1.737, 1.736, 1.74]}, "charge_-1": {"direction": ["[1 1 0]", null, "[1 0 0]"], "change_in_formation_energy_meV": [-30, 0, -72], "mean_distance_from_Ca_to_its_4_nearest_N_Å": [2.227, 2.232, 2.238], "mean_distance_from_Be_to_its_4_nearest_N_Å": [1.801, 1.804, 1.809]}, "charge_-2": {"direction": ["[1 0 0]", null, "[1 1 0]"], "change_in_formation_energy_meV": [-64, 0, -113], "mean_distance_from_Ca_to_its_4_nearest_N_Å": [2.229, 2.233, 2.239], "mean_distance_from_Be_to_its_3_nearest_N_Å": [1.769, 1.779, 1.775]}, "(0/-1)_above_the_valence_band_eV": [0.857, 0.833, 0.833], "(-1/-2)_between_different_centres_above_the_valence_band_eV": [1.402, 1.436, 1.395]}}, "run_times": ["HSE06 relaxation and search for lower states of the perfect supercell, in the DFT code (300 atoms): 44 s on one H100.", "HSE06 relaxation and search for lower states, in the DFT code, 3 runs (300 atoms): 48 to 58 s each on one H100.", "HSE06 relaxations and searches for lower states under strain of the perfect supercell, in the DFT code, 5 runs (300 atoms): 83 to 145 s each on one H200.", "HSE06 relaxations and searches for lower states under strain, in the DFT code, 3 runs (300 atoms): 337 to 365 s each on one H100.", "DD-r²SCAN relaxation and search for lower states of the perfect supercell, in the DFT code (300 atoms): 58 s on one H200.", "DD-r²SCAN relaxation and search for lower states, in the DFT code, 3 runs (300 atoms): 64 to 114 s each on one H100.", "r²SCAN relaxation and search for lower states of the perfect supercell, in the DFT code (300 atoms): 103 s on 32 vCPUs (AMD EPYC).", "r²SCAN relaxation and search for lower states, in the DFT code, 3 runs (300 atoms): 163 to 326 s each on 32 vCPUs (AMD EPYC 9755)."]}